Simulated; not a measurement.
{"series": "The size of an interstitial Ta in crystals with a gap, at the charge -1", "what_changes": "the host", "about": "These values are gathered from the members' own records, and the series may have further members that aren't given here. A pair of members is compared in the methods that have both. The methods disagree on it if two put it in opposite orders, each by more than any stated margin, and it's otherwise too close to tell if one is within that margin. Signs are counted likewise. A percentage is null where the mean size is within the margin. Agreement between methods doesn't show that they're right.", "quantities": [{"quantity": "the relaxation volume with the Fermi level tied to the valence band's edge, in Å³", "methods_and_checks": ["Plane-wave PAW DFT, from supercells' stresses, with each method on its own lattice. Against measurements, and as a share of their mean size, HSE06 missed the volumes of 12 dopants in Si, Ge, GaAs and diamond by 20% on average, the pressure shifts of 16 levels in Si, Ge, GaAs and InP by 19%, and the traceless dipoles of 6 defects in Si and diamond by 26%, with every clear sign right. Most of those levels' shifts are largely the band's own. No other host was checked, and so no oxide or nitride."], "members": [{"member": "monoclinic HfO2", "HSE06": 14.1, "DD-r²SCAN": 16.7, "r²SCAN": 16.5}, {"member": "silicon", "HSE06": 3.7, "DD-r²SCAN": 3.9, "r²SCAN": 3.6}], "agreement": {"margin": 0.7, "all methods": {"on_each_member's_sign": {"agree": 2, "disagree": 0}, "on_each_pair's_order": {"agree": 1, "disagree": 0}}, "DD-r²SCAN against HSE06": {"on_each_member's_sign": {"agree": 2, "disagree": 0}, "on_each_pair's_order": {"agree": 1, "disagree": 0}, "mean_difference": 1.4, "mean_absolute_difference_as_percent_of_the_mean_size": 15.7, "mean_absolute_difference_in_changes_between_members_as_percent_of_their_mean_size": 23.1}, "r²SCAN against HSE06": {"on_each_member's_sign": {"agree": 2, "disagree": 0}, "on_each_pair's_order": {"agree": 1, "disagree": 0}, "mean_difference": 1.15, "mean_absolute_difference_as_percent_of_the_mean_size": 14.0, "mean_absolute_difference_in_changes_between_members_as_percent_of_their_mean_size": 24.0}}}]}